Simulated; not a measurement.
{"material": "amorphous Si₉₅Sr₅ oxide", "family": "silicate, aluminate and oxynitride glasses", "design": {"Al": 0, "Mg": 0, "Sr": 5, "La": 0, "Y": 0, "Sc": 0, "Ta": 0, "Ti": 0, "nitrogen": 0}, "nominal_atomic_percent": {"Si": 32.2, "Sr": 1.7, "O": 66.1}, "method": "One small cell of this glass, which a learned potential quenched from the melt. r²SCAN in the DFT code relaxed the atoms without spin, in a cell whose volume the potential had set, and HSE06 was run on the result. A gap lies between a cell's highest filled and lowest empty levels at Γ, so tail and defect states count. The formation energy is from the elements' crystals and O₂ and N₂ molecules, with no correction. The quench is many orders of magnitude faster than any real melt's, and the glass has no hydrogen or pores, so a deposited film may be denser or lighter. This composition may crystallise or unmix when it is really melted.", "check_against_measurements": "None of these values has been checked against measurements.", "atoms_in_the_cell": {"O": 52, "Si": 25, "Sr": 2}, "shows_crystalline_order": false, "formation_energy_ev_per_atom": -2.937, "r2scan_gap_ev": 4.538, "hse06_gap_ev": 5.6, "relaxation": {"converged": true, "steps": 9, "energy_change_ev": -0.126, "largest_force_left_ev_per_angstrom": 0.046}, "structure_from_the_learned_potential": {"cubic_cell_side_angstrom": 10.646, "positions_angstrom": {"O": [[2.057, 3.857, 9.372], [5.182, 3.267, 10.256], [2.453, 0.413, 2.421], [4.66, 5.957, 3.746], [9.654, 8.559, 7.231], [4.666, 5.337, 6.378], [2.343, 5.684, 7.492], [8.462, 8.408, 2.652], [4.622, 5.407, 1.115], [2.481, 1.577, 4.864], [6.85, 5.216, 2.561], [0.504, 3.325, 4.637], [10.223, 8.358, 4.657], [8.052, 10.539, 6.676], [9.414, 1.935, 7.67], [6.38, 0.965, 9.993], [10.339, 6.626, 2.457], [4.021, 0.981, 0.355], [5.445, 9.22, 9.174], [6.935, 2.51, 2.745], [7.042, 8.112, 7.368], [1.735, 2.175, 0.713], [5.917, 7.563, 2.049], [6.133, 1.094, 4.944], [8.937, 4.015, 3.529], [0.804, 4.792, 0.827], [4.301, 7.598, 7.542], [5.617, 3.666, 4.715], [6.681, 5.495, 10.258], [6.422, 9.44, 3.767], [1.924, 10.02, 0.186], [6.862, 9.686, 0.968], [0.019, 4.35, 7.787], [4.392, 5.502, 9.065], [7.975, 9.693, 9.162], [0.418, 9.107, 2.281], [10.017, 1.793, 2.656], [2.996, 4.191, 4.643], [10.367, 2.829, 9.931], [10.569, 0.079, 6.069], [0.778, 7.518, 0.249], [2.042, 3.095, 6.83], [8.211, 3.733, 0.898], [4.212, 1.47, 8.407], [8.359, 4.081, 8.941], [5.31, 9.711, 6.431], [1.616, 8.834, 6.456], [9.984, 9.884, 0.018], [4.013, 10.264, 4.387], [4.44, 1.922, 3.143], [9.266, 5.976, 0.039], [8.945, 1.934, 5.118]], "Si": [[5.522, 8.623, 7.639], [5.169, 4.87, 10.31], [5.821, 2.296, 3.906], [0.577, 9.145, 0.623], [7.755, 3.908, 2.467], [3.93, 6.04, 7.632], [9.237, 0.971, 6.357], [0.001, 6.234, 0.895], [1.972, 3.095, 5.196], [0.109, 9.04, 6.074], [6.926, 8.775, 2.353], [9.677, 3.276, 8.498], [8.245, 9.204, 7.629], [5.566, 10.218, 4.895], [5.479, 6.043, 2.35], [10.025, 8.136, 3.061], [2.515, 0.739, 0.838], [1.641, 4.291, 7.871], [4.48, 4.812, 4.878], [4.887, 1.711, 9.808], [1.102, 3.436, 10.611], [9.817, 2.677, 3.934], [8.145, 4.865, 10.35], [3.317, 0.875, 3.652], [6.617, 9.998, 10.004]], "Sr": [[2.794, 0.175, 7.022], [8.873, 1.119, 0.783]]}}, "structure_relaxed_by_dft": {"cubic_cell_side_angstrom": 10.646, "positions_angstrom": {"O": [[2.071, 3.899, 9.381], [5.174, 3.256, 10.227], [2.367, 0.493, 2.484], [4.641, 5.943, 3.691], [9.674, 8.546, 7.247], [4.631, 5.396, 6.326], [2.341, 5.755, 7.523], [8.451, 8.449, 2.625], [4.621, 5.403, 1.065], [2.466, 1.599, 4.926], [6.839, 5.193, 2.54], [0.484, 3.305, 4.664], [10.178, 8.358, 4.647], [8.092, 10.566, 6.758], [9.52, 1.962, 7.64], [6.373, 0.96, 9.981], [10.279, 6.616, 2.449], [4.059, 0.997, 0.459], [5.441, 9.258, 9.14], [6.915, 2.508, 2.767], [7.058, 8.134, 7.36], [1.735, 2.143, 0.66], [5.924, 7.533, 2.016], [6.109, 1.085, 4.923], [8.929, 4.006, 3.542], [0.825, 4.777, 0.867], [4.31, 7.635, 7.528], [5.594, 3.68, 4.72], [6.711, 5.474, 10.257], [6.356, 9.43, 3.735], [2.013, 9.978, 0.266], [6.822, 9.679, 0.965], [0.021, 4.422, 7.822], [4.458, 5.494, 9.006], [7.977, 9.662, 9.201], [0.379, 9.096, 2.259], [10.035, 1.782, 2.656], [2.973, 4.201, 4.61], [10.389, 2.862, 9.925], [10.585, 0.049, 6.073], [0.782, 7.499, 0.259], [2.048, 3.178, 6.843], [8.223, 3.709, 0.917], [4.12, 1.401, 8.491], [8.341, 4.019, 8.946], [5.308, 9.712, 6.403], [1.609, 8.77, 6.413], [10.117, 9.926, 10.58], [3.966, 10.279, 4.396], [4.402, 1.946, 3.171], [9.303, 5.926, 0.015], [8.948, 1.901, 5.102]], "Si": [[5.545, 8.646, 7.623], [5.199, 4.859, 10.278], [5.793, 2.305, 3.912], [0.622, 9.13, 0.62], [7.751, 3.886, 2.474], [3.93, 6.075, 7.608], [9.273, 0.969, 6.36], [0.012, 6.217, 0.907], [1.954, 3.121, 5.222], [0.109, 9.003, 6.062], [6.906, 8.764, 2.342], [9.707, 3.303, 8.493], [8.274, 9.2, 7.662], [5.524, 10.219, 4.87], [5.475, 6.019, 2.306], [10.006, 8.131, 3.055], [2.534, 0.733, 0.892], [1.64, 4.355, 7.893], [4.451, 4.822, 4.84], [4.862, 1.686, 9.841], [1.121, 3.447, 10.618], [9.813, 2.668, 3.924], [8.169, 4.822, 10.353], [3.275, 0.913, 3.692], [6.611, 9.999, 10.006]], "Sr": [[2.727, 0.104, 7.059], [8.97, 1.093, 0.734]]}}, "run_times": ["a learned potential's quench at 7 K/ps in LAMMPS, 4 melts to a run, 4 runs (399 to 401 atoms): 4,181 to 5,667 s each on 4 vCPUs (AMD EPYC).", "a learned potential's quench of 6 small cells in LAMMPS (80 atoms): 213 s on 4 vCPUs (AMD EPYC).", "r²SCAN relaxation, 6 runs (79 to 80 atoms): 33 to 73 s each on 16 vCPUs (AMD EPYC, Intel Xeon).", "r²SCAN single point, 6 runs (79 to 80 atoms): 5 to 14 s each on 16 vCPUs (AMD EPYC, Intel Xeon).", "HSE06 single point, 6 runs (79 to 80 atoms): 13 to 32 s each on 16 vCPUs (AMD EPYC, Intel Xeon)."]}